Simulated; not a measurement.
{"material": "P-62m Pd₂Si(0001) on P-3m1 MgBr₂(0001)", "family": "metals on semiconductors and insulators", "design": {"substrate": "MgBr2", "film": "Pd2Si", "fit": 1}, "method": "One abrupt interface between two stoichiometric slabs in vacuum, at 0 K, with the film strained to the substrate. Indices are on the axes of each space group's standard setting. Each crystal was relaxed beforehand in r²SCAN+rVV10 in VASP. The learned potential PET-MAD ranked its faces and endings, and with D3 chose the arrangement, and but for magnetic metals and some other magnets set the film's thinning and inner displacements and each slab's far face, which DFT holds as they are. r²SCAN+rVV10 in our DFT code (PAW, 480 eV, dipole correction) relaxed up to 6 Å on each side of the interface, and the same atoms of each slab alone, for up to three pairs of endings. The values are those of the pair with the highest work of separation less the cost of its two cuts, which is the potential's less what the bare slabs gain in DFT. Band edges are those of the unstrained bulk crystals in HSE06, plus any spin–orbit shift from r²SCAN in VASP, lined up by the atoms' potentials in each slab's middle, and followed to the interface along any field there.", "check_against_measurements": {"summary": "The barriers were compared with published measurements on 249 pairs, whatever face was measured and with a pair's two barriers related by its measured gap, and were 0.45 eV off for electrons and 0.53 for holes (root mean square), with the largest misses on wide gaps. Their differences between two substrates under one metal beat predicting none, though for electrons only narrowly without the gaps of over 5 eV, but those between two metals on one substrate didn't: they were 0.44 eV off against 0.38, though 70% of those measured at 0.2 eV or more had the right sign. The works were compared with those of 62 pairs, mostly from liquid drops on ceramics or glass and then raised by 28% (the median by which the solid metals' calculated surface energies exceed their liquids' measured surface tensions), and were 0.76 J/m² too high on average, most of all on nitrides, SiC and diamond, and their differences were worse than predicting none (1.04 against 0.54 J/m²). The dipole is unchecked. Where two metals' barriers were calculated to differ by 0.65 eV or more, the measured difference was typically a third of that, so a ranking of metals is the calculation's, and may not hold in real contacts. The 25 electron barriers that were calculated at 0.6 eV or less, with 1.5 eV or more for holes, were 0.5 eV too low on average. About a fifth of the library was added after this comparison: most of its magnets, ordered alloys and semimetals, every crystal of over 24 atoms, and those with Pr, Nd or a noble gas. Eleven electron barriers with those metals, seven of them Cr's, were then 0.77 eV off, or 0.43 without Cr on BN, which was 2.2 eV too low. Three more were stopped unfinished.", "properties": {"electron barrier": {"bar": "missed, with an error in a change of substrate of 0.63 eV, against a bar of 0.40 and 1.31 for predicting no change", "least_change_taken_as_resolved": "0.65 eV"}, "hole barrier": {"bar": "missed, with an error in a change of substrate of 0.80 eV, against a bar of 0.40 and 1.71 for predicting no change", "least_change_taken_as_resolved": "0.8 eV"}}, "failed": {"a barrier's change between two metals on one substrate": "an error of 0.44 eV, against a bar of 0.40 and 0.38 for predicting no change", "work of separation": "an error in a change of 1.04 J/m², against a bar of 0.45 and 0.54 for predicting no change"}}, "known_limit": "Against measurements of liquid metals on crystals with a gap, this method's works of separation did worse than predicting no change. They are those of ideal, clean faces, and can be many times the measured ones, above all on diamond, SiC and nitrides.", "warnings": ["Nothing tests whether the two crystals would react, or whether this interface could be grown. Other faces, endings or oxygen contents can give very different values."], "substrate": {"formula": "MgBr2", "space_group": "P-3m1", "lattice_lengths_A": [3.824, 3.824, 6.25], "face": "(0001)", "cells_in_the_ending": 1, "outer_planes_before_relaxing": "Br, Mg at 1.5 Å, Br at 3.0 Å", "hse06_gap_eV": 5.46, "r2scan_rvv10_gap_without_spin_orbit_coupling_eV": 5.14, "spin_orbit_coupling_included": true, "bare_ionisation_energy_eV": 7.86, "bare_electron_affinity_eV": 2.4}, "film": {"formula": "Pd2Si", "space_group": "P-62m", "lattice_lengths_A": [6.466, 6.466, 3.492], "face": "(0001)", "cells_in_the_ending": 1, "outer_planes_before_relaxing": "Pd₃Si₂, Pd₃Si at 1.7 Å", "note": "The lattice lengths are the unstrained crystal's, and the bare levels the strained film's.", "bare_work_function_eV": 4.51}, "fit": "1 cell of Pd₂Si(0001) on 3 of MgBr₂(0001), with [11-20] along [1-100], in 38.0 Å² and 63 atoms; the film is strained by +2.4% and +2.4% in the plane and −4.6% along its normal", "values": {"electron_barrier_eV": 1.04, "hole_barrier_eV": 4.42, "work_of_separation_J_per_m2": 0.41, "shortest_distance_across_A": 2.95, "interface_dipole_eV": 1.06}, "standard_errors": {}, "definitions": {"electron_barrier_eV": "The substrate's conduction edge less the Fermi level.", "hole_barrier_eV": "The Fermi level less the substrate's valence edge.", "work_of_separation_J_per_m2": "The energy to part the interface into two relaxed slabs, with the film still strained.", "shortest_distance_across_A": "The shortest distance between an atom of the substrate and one of the film.", "interface_dipole_eV": "How far joining raises the film's levels against the substrate's, from where a common vacuum level puts them."}, "search": ["the learned potential PET-MAD, with D3's dispersion, relaxed 32 placings of 2 pairs of endings, and has a work of separation of 0.54 J/m² for this one", "MgBr₂ ends, before relaxing and in one cell of its face, in Br, Mg at 1.5 Å, Br at 3.0 Å", "Pd₂Si ends, before relaxing and in one cell of its face, in Pd₃Si₂, Pd₃Si at 1.7 Å"], "other_endings": ["in the same DFT with Pd₂Si ending in Pd₃Si, Pd₃Si₂ at 1.7 Å, which ranks 0.05 J/m² behind: electron barrier 1.32 eV, hole barrier 4.14 eV, dipole +0.96 eV and work of separation 0.38 J/m² (its joined cell's furthest atom, of Si, moved 0.17 Å)"], "bonding": "shortest distance across 2.95 Å (Pd–Br, the film's atom first); contacts within 1.17 times their covalent radii and 0.7 Å of both atoms' shortest: Pd–Br 7.9 per nm² at 2.95–2.96 Å", "structure": {"cell_A": [[0.0, 6.623, 0.0], [-5.735, -3.311, 0.0], [0.0, 0.0, 43.2]], "symbols": "Br Mg Br Br Mg Br Br Mg Br Br Mg Br Br Mg Br Br Mg Br Br Mg Br Br Mg Br Br Mg Br Pd Pd Pd Si Pd Pd Pd Si Si Pd Pd Pd Si Pd Pd Pd Si Si Pd Pd Pd Si Pd Pd Pd Si Si Pd Pd Pd Si Pd Pd Pd Si Si", "substrate_atoms": 27, "positions_from_the_learned_potential_A": [[-1.91, 1.1, 6.66], [-3.82, 0.0, 8.17], [-3.82, 2.21, 9.66], [-1.91, 1.1, 12.92], [-3.82, -0.0, 14.42], [-3.82, 2.21, 15.91], [-1.92, 1.09, 19.11], [-3.84, -0.0, 20.56], [-3.84, 2.19, 22.09], [-3.82, 4.42, 6.66], [-5.74, -3.31, 8.17], [-5.73, -1.1, 9.66], [-3.82, -2.21, 12.92], [0.0, 0.0, 14.42], [-0.0, 2.21, 15.91], [-3.83, 4.41, 19.11], [-0.01, 6.61, 20.56], [-0.01, 2.21, 22.09], [-5.73, 1.1, 6.66], [-1.91, 3.31, 8.17], [-1.91, 5.52, 9.66], [-0.0, 4.42, 12.92], [-1.91, 3.31, 14.42], [-1.91, 5.52, 15.91], [-0.01, 4.41, 19.1], [-1.92, 3.31, 20.56], [-1.91, 5.5, 22.09], [-0.01, 0.25, 36.45], [-3.6, -0.16, 36.45], [-2.16, 3.16, 36.44], [-0.01, 4.4, 36.54], [-0.01, 2.58, 34.88], [-1.58, 5.31, 34.88], [-4.17, 1.99, 34.88], [-3.83, 4.4, 35.07], [-1.92, 1.09, 35.08], [-0.01, 0.37, 33.22], [-3.5, -0.21, 33.22], [-2.25, 3.1, 33.23], [-0.01, 4.4, 33.25], [-0.01, 2.62, 31.6], [-1.55, 5.28, 31.6], [-4.21, 1.97, 31.6], [-3.83, 4.4, 31.6], [-1.92, 1.09, 31.6], [-0.01, 0.37, 29.93], [-3.5, -0.21, 29.93], [-2.25, 3.1, 29.93], [-0.01, 4.4, 29.93], [-0.01, 2.63, 28.27], [-1.54, 5.28, 28.27], [-4.22, 1.97, 28.27], [-3.83, 4.4, 28.37], [-1.92, 1.09, 28.37], [-0.01, 0.32, 26.63], [-3.54, -0.19, 26.63], [-2.21, 3.12, 26.64], [-0.01, 4.4, 26.49], [-0.01, 2.52, 24.95], [-1.63, 5.33, 24.96], [-4.12, 2.02, 24.95], [-3.83, 4.4, 25.34], [-1.92, 1.08, 25.34]], "relaxed_positions_A": [[-1.91, 1.1, 6.66], [-3.82, 0.0, 8.17], [-3.82, 2.21, 9.66], [-1.91, 1.1, 12.92], [-3.82, 0.0, 14.42], [-3.82, 2.21, 15.91], [-1.92, 1.09, 19.09], [-3.83, -0.01, 20.58], [-3.84, 2.19, 22.08], [-3.82, 4.42, 6.66], [-5.74, -3.31, 8.17], [-5.73, -1.1, 9.66], [-3.82, -2.21, 12.92], [0.0, 0.0, 14.42], [0.0, 2.21, 15.91], [-3.83, 4.4, 19.09], [-0.01, 6.61, 20.58], [-0.01, 2.21, 22.08], [-5.73, 1.1, 6.66], [-1.91, 3.31, 8.17], [-1.91, 5.52, 9.66], [0.0, 4.42, 12.92], [-1.91, 3.31, 14.42], [-1.91, 5.52, 15.91], [-0.01, 4.4, 19.08], [-1.92, 3.3, 20.58], [-1.91, 5.5, 22.08], [-0.01, 0.25, 36.52], [-3.59, -0.16, 36.52], [-2.16, 3.16, 36.52], [-0.01, 4.4, 36.61], [-0.01, 2.58, 34.96], [-1.58, 5.31, 34.95], [-4.17, 1.99, 34.95], [-3.83, 4.4, 35.15], [-1.92, 1.09, 35.15], [-0.01, 0.37, 33.3], [-3.5, -0.21, 33.3], [-2.25, 3.1, 33.3], [-0.01, 4.4, 33.33], [-0.01, 2.62, 31.68], [-1.55, 5.28, 31.68], [-4.21, 1.97, 31.68], [-3.83, 4.4, 31.68], [-1.92, 1.09, 31.67], [-0.01, 0.37, 30.01], [-3.5, -0.21, 30.01], [-2.25, 3.1, 30.01], [-0.01, 4.4, 30.01], [-0.01, 2.63, 28.32], [-1.54, 5.28, 28.32], [-4.22, 1.97, 28.33], [-3.83, 4.4, 28.44], [-1.92, 1.08, 28.44], [-0.01, 0.31, 26.67], [-3.55, -0.18, 26.67], [-2.21, 3.12, 26.67], [-0.01, 4.4, 26.53], [-0.01, 2.52, 25.01], [-1.64, 5.34, 25.02], [-4.12, 2.02, 25.01], [-3.83, 4.4, 25.43], [-1.92, 1.08, 25.43]], "largest_force_eV_per_A": 0.01}, "run_times": ["structure search with the learned potential PET-MAD and D3 (63 atoms): 92 s on 16 vCPUs (AMD EPYC).", "r²SCAN+rVV10 potentials and edges of a bulk crystal in our DFT code (3 atoms): 4 s on 16 vCPUs (AMD EPYC).", "HSE06 band edges of a bulk crystal in our DFT code (3 atoms): 5 s on 16 vCPUs (AMD EPYC).", "r²SCAN+rVV10 relaxation of a slab in our DFT code, 5 runs (27 to 63 atoms): 17 to 183 s each on 16 vCPUs (AMD EPYC, Intel Xeon).", "r²SCAN+rVV10 single point of a slab in our DFT code, 5 runs (27 to 63 atoms): 51 to 125 s each on 16 vCPUs (AMD EPYC, Intel Xeon)."]}